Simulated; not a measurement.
{"formula": "Ti3Ta3N", "space_group": "Fd-3m", "property": "orbital make-up of the electronic states", "method": {"name": "r²SCAN, with Löwdin's projections of the states", "program": "our DFT code", "known_error": "In our tests on 61 crystals, our DFT code and VASP agreed within 0.05 eV on a centre and 1 point on a share nine times in ten, but another choice of orbitals often changes a share by 10 to 60% of itself, and typically moves a centre by 0.1 eV, or by 0.3 for an early metal's d and 0.7 for a metal's p."}, "notes": ["Our DFT code projects the states on free atoms' orbitals, made orthogonal by Löwdin's method, and our own script averages over energy, so counts and shares are approximate.", "A shell's centre is the mean energy of the middle 80% of its filled states, over all its element's atoms, and its marks are the means around their 10% and 90% points. Its count includes its share of the bonds, so a formally empty shell has one too.", "What a shell has below the lowest energy that is counted, as in the 2s bands of N, O and F, is left out, so its count can be short.", "Energies are from the Fermi level, and states are counted down to −12 eV. A shell may have gaps between its marks, so its centre is a mean and needn't be a level. Weight in a distant band can pull a mark far out, and the centre too.", "Densities of states are of both spins, and are converged to about 5%, except beside narrow peaks and in dips. Those at the Fermi level are averaged over about 0.1 eV, so beside a steep edge they take in its tail.", "The rest of the states lies in shells that aren't named, such as most elements' outer s, or in no orbital, as between the atoms. Most metals' empty p shells aren't projected on, so their neighbours' counts and shares take in part of that weight.", "These states are calculated without spin–orbit coupling, which would split Ta 5d."], "structure": {"origin_choice": 2, "cell": {"a": 12.057}, "sites": [["Ti", "48f", 0.4455, 0.125, 0.125], ["Ta", "16c", 0, 0, 0], ["Ta", "32e", 0.2135, 0.2135, 0.2135], ["N", "16d", 0.5, 0.5, 0.5]], "relaxed_in": "r²SCAN", "starting_structure": "a guess, made by putting other elements into a known structure and scaling its cell"}, "values": {"filled_shells": {"Ti 3d": {"electrons_per_atom": 2.7, "centre_eV": -1.58, "lower_mark_eV": -4.3, "upper_mark_eV": -0.3}, "Ta 5d": {"electrons_per_atom": 4.2, "centre_eV": -1.82, "lower_mark_eV": -3.6, "upper_mark_eV": -0.4}, "N 2p": {"electrons_per_atom": 4.2, "centre_eV": -4.32, "lower_mark_eV": -5.3, "upper_mark_eV": -2.5}}, "states_at_the_fermi_level_per_eV_per_atom": 0.95, "mean_states_per_eV_per_atom_in_ranges_from_the_fermi_level": {"−1.5 to 0 eV": 1.19, "−0.3 to 0 eV": 1.05, "0 to 0.3 eV": 0.77, "0 to 1.5 eV": 0.69}, "shares_at_the_fermi_level_percent": {"Ti 3d": 45, "Ta 5d": 41, "N 2p": 2, "the rest": 13}, "states_at_the_fermi_level_per_eV_per_atom_of_its_element": {"Ti 3d": 0.99, "Ta 5d": 0.91, "N 2p": 0.12}}, "ground_state": {"method": "r²SCAN", "program": "our DFT code", "energy_above_hull_meV_per_atom": 321, "magnetic_order": "none"}, "notes_on_the_results": {"notes": ["Within 1.5 eV of the Fermi level the density of states, per eV and atom and averaged over about 0.1 eV, is highest (1.70) at −1.40 eV. It stays above half of that from −1.63 to +0.13 eV, which reaches beyond those 1.5 eV. Within 1.5 eV of the Fermi level it is lowest (0.45) at +0.75 eV."]}, "run_times": {"this_property": ["Our DFT code, r²SCAN single point with density of states (28 atoms, 5×5×5 k-mesh, 10×10×10 k-mesh for the density of states): 46 s on 16 vCPUs (AMD EPYC)."]}}